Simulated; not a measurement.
{"formula": "Sr2Mg(OH)6", "space_group": "P2_1/c", "property": "orbital make-up of the electronic states", "method": {"name": "r²SCAN, with Löwdin's projections of the states", "program": "our DFT code", "known_error": "In our tests on 61 crystals, our DFT code and VASP agreed within 0.05 eV on a centre and 1 point on a share nine times in ten, but another choice of orbitals often changes a share by 10 to 60% of itself, and typically moves a centre by 0.1 eV, or by 0.3 for an early metal's d and 0.7 for a metal's p."}, "notes": ["Our DFT code projects the states on free atoms' orbitals, made orthogonal by Löwdin's method, and our own script averages over energy, so counts and shares are approximate.", "A shell's centre is the mean energy of the middle 80% of its filled states, over all its element's atoms, and its marks are the means around their 10% and 90% points. Its count includes its share of the bonds, so a formally empty shell has one too.", "What a shell has below the lowest energy that is counted, as in the 2s bands of N, O and F, is left out, so its count can be short.", "Energies are from the valence-band top, and states are counted down to −12 eV. A shell may have gaps between its marks, so its centre is a mean and needn't be a level. Weight in a distant band can pull a mark far out, and the centre too.", "The shares of the highest filled and the lowest empty state are means over any states that are degenerate with them. Those within 0.3 eV can differ, since a flatter band nearby can outweigh that state.", "The empty d shell of Sr is projected on for the shares, and not for the counts.", "The d shell of Sr is wide enough to take in part of the neighbours' states, so its weight in the filled states can be too high.", "The remaining notes are on the crystal's structure and ground state.", "The gap in r²SCAN is typically 20 to 30% too narrow, by our tests."], "caution": "Some of these results are doubtful; see the notes after them.", "values": {"filled_shells": {"O 2p": {"electrons_per_atom": 5.2, "centre_eV": -1.82, "lower_mark_eV": -4.9, "upper_mark_eV": -0.3}, "H 1s": {"electrons_per_atom": 0.3, "centre_eV": -4.73, "lower_mark_eV": -5.3, "upper_mark_eV": -3.7}}, "shares_within_0.3_eV_of_the_valence_band_top_percent": {"O 2p": 97, "Sr 4d": 2, "the rest": 2}, "shares_within_0.3_eV_of_the_conduction_band_bottom_percent": {"H 1s": 18, "O 2p": 7, "Sr 4d": 1, "the rest": 74}, "shares_of_the_highest_filled_state_percent": {"O 2p": 97, "Sr 4d": 2, "the rest": 1}, "shares_of_the_lowest_empty_state_percent": {"H 1s": 17, "O 2p": 4, "the rest": 78}}, "structure": {"cell": {"a": 5.781, "b": 6.132, "c": 9.868, "beta": 125.14}, "sites": [["Sr", "4e", 0.2771, 0.073, 0.748], ["Mg", "2a", 0, 0, 0], ["O", "4e", 0.147, 0.0268, 0.2486], ["O", "4e", 0.2238, 0.7191, 0.0501], ["O", "4e", 0.3592, 0.2007, 0.0514], ["H", "4e", 0.2758, 0.1853, 0.4681], ["H", "4e", 0.3027, 0.5742, 0.8118], ["H", "4e", 0.3043, 0.699, 0.9885]], "relaxed_in": "r²SCAN", "starting_structure": "a guess, made by putting other elements into another crystal's structure, and relaxing or resizing it with learned potentials"}, "ground_state": {"method": "r²SCAN", "program": "our DFT code", "energy_above_hull_meV_per_atom": 0, "magnetic_order": "none"}, "notes_on_the_results": {"notes": ["The rest of the states lies in shells that aren't named, such as most elements' outer s, or in no orbital, as between the atoms. At the conduction-band bottom it is so large that the named shells are a poor description. Most metals' empty p shells aren't projected on, so their neighbours' counts and shares take in part of that weight."]}, "run_times": {"this_property": ["Our DFT code, r²SCAN single point with density of states, 2 runs (30 atoms, 60 k-points, 630-point k-mesh for the density of states): 22 to 40 s each on 16 vCPUs (AMD EPYC).", "Of these, the runs added for the analysis of the shells (methods run: r²SCAN) used 11 vCPU-minutes.", "Of these, the runs added for the analysis of the band edges (methods run: r²SCAN) used 5.9 vCPU-minutes.", "A calculation may also rest on runs that weren't added for it."]}}